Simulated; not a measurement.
{"film": "amorphous Ga–Zn oxide (Ga:Zn = 5:1)", "defect": "an oxygen vacancy", "series": "Oxygen vacancies in amorphous Ga–Zn oxide (Ga:Zn = 5:1), from site to site", "method": "Plane-wave PAW DFT in our DFT code, at the one k-point (¼, ¼, ¼) and at the film's own fixed lattice. r²SCAN found the structures, with the middle of a smooth cutoff at 330 eV in the searches and then at 540 eV. HSE06, DD-PBE0 and HISS are single points at those structures, at 510 eV. DD-PBE0 has 1/ε∞ = 0.309 of exact exchange, by the film's calculated ε∞, and HISS is a double range-separated hybrid. An even number of electrons was relaxed without spin, and then tested for a lower magnetic state in r²SCAN, but in the hybrids only at saddles with a narrow gap. \"HSE06, relaxed\" is no single point, but has each structure converged again in HSE06. At each charge DFT relaxed starting structures about the site, and for a full shell that stayed there a learned potential proposed more. The lowest form at the site was taken, which needn't be the lowest in the cell. Where hops were searched, it then settled, step by step, into any lower minimum that it reaches with its electrons kept, either over less than 0.2 eV or, if that minimum is no hop away, by a way no higher than its lowest hop. Values are for the settled form unless they say otherwise. A vacancy lies at that O site of the perfect film which is left over when all O are matched to those by the least movement, so it can move while trapped electrons stay on some of the same metals. An ionised one often settles at another site, and its main level then includes that move. Annealing, which wasn't done, would let an ionised one find lower sites and the glass close up further about it, and so raise its levels. A hop moves an O or H by over 1.5 Å to another site, or changes what an H is bonded to. It keeps any trapped electrons at every minimum and saddle on its way, and in r²SCAN has a barrier back of at least 0.15 eV. Its barrier is r²SCAN's highest saddle over the start, with no zero-point energy or correction for images. Where it has several, those within 0.1 eV of that one were tested too, and some lower ones, as where its prefactor is large. Its rate adds the waiting time over any of them that lengthens the wait by a quarter or more in some method. An untested one may still be the slowest. A rate is along that one way, and counts no time in any minimum but the start. A hop's end may fall further. A single hop may be undone, so these aren't the activation energies of diffusion. Climbing-image nudged elastic bands (NEBs) ran towards the likeliest neighbouring minima. A saddle was sought at each hump, and any that converged was relaxed down both sides, until saddles, or NEBs with no hump, joined the two ends, or a few rounds had run. The lowest hops found are given, with each sort of end in turn. Rates are from harmonic transition-state theory with quantum modes and no thermal expansion, times Skodje and Truhlar's tunnelling factor for a parabolic barrier. A prefactor is one saddle's rate divided by exp(−barrier/kT), so it includes the zero-point energy, which the barrier leaves out. Every method's rate has r²SCAN's prefactor, in which any other mode within 15 cm⁻¹ of zero counts as 15. The modes are the whole cell's, at the lower cutoff. Structures and charges are r²SCAN's. In, Ga and Zn count as bonded to O within 2.65, 2.35 and 2.5 Å, and to H within 2.45, 2.2 and 2.25. A bond to O is broken or made if it passes that by 0.15 Å on both sides. Coordinates are in Å from the O, the vacant site, the H or the middle of two H.", "film's_making": "The film is modelled by 8 cubic, periodic and stoichiometric cells of 174 atoms, with no surface and no hydrogen of their own. A learned potential cooled each from a melt, at 10 K/ps from 1,900 to 700 K, at no pressure. r²SCAN relaxed the cells to zero pressure, though a cube keeps a shear stress of about 1 GPa, and aged them: it put a vacancy (neutral, and +2) or a proton at each O, or a hydride beside each metal atom, relaxed, undid that and relaxed again, and kept any form that was over 0.04 eV lower with no O–O or metal–metal bond. A wider search can still find lower ones. A sputtered or ALD film isn't made so, and its structure may differ.", "known_errors": "At 34 sites r²SCAN's search was repeated with twice the effort and another seed. Of their 50 lowest barriers, 37 stayed within 0.05 eV. The rest moved by a median of 24%, and three several-fold, mostly as the defect began in another form. At the full cutoff and with opposite finite differences, 12 hops' r²SCAN prefactors moved by 0.08 of a decade (root mean square; 20%), but the harmonic approximation itself wasn't tested. Converged again in cells eight times as large, in r²SCAN at the lower cutoff, 61 barriers moved by 0.10 eV (root mean square; 12% of their mean), and most where the defect rearranges the film widely. Nine more had saddles whose filled level lay over r²SCAN's conduction edge or within 0.3 eV of it, and at least four of those ionised. Even with their electrons kept at the defect, the nine fell by 25% on average (17% in HSE06 at those structures), and two by over 75%. At the same structures, 31 r²SCAN barriers differed in VASP by 0.05 eV (root mean square; 6%). Against the RPA at the same structures, 36 barriers of defects with H were on average 12% lower in r²SCAN, and 7 to 8% in HSE06 and DD-PBE0, while HISS's scattered by 12%. For 24 of bare vacancies, the root mean square difference was 5% in HSE06 and DD-PBE0, 10% in r²SCAN and 14% in HISS. ", "lab_check": "We found no measured barrier or rate that is known to be this defect's, so these values are unchecked. Models of films' anneals and transistors' drift that were built on like calculations have missed their tests against measurements.", "cell": {"atoms": "Ga60 Zn12 O102", "side_Å": 12.78, "film's_density_g/cm³": 5.2}, "site": "cell 4, site 130 (Ga3), an O that was chosen at random, apart from its cell's others", "charges": [{"charge": "+2", "start": {"vacant_O_site_in_the_perfect_film,_which_isn't_the_chosen_one": {"its_metals_(and_how_many_O_each_has)": "Ga at 1.84 Å (4 O), Ga at 1.91 Å (5 O), Ga at 2.03 Å (5 O)", "Bader_charge_e": -1.32, "electron's_potential_energy_over_the_mean_at_O_eV": 0.25}}, "search": "24 relaxations at neighbouring places, 114 NEBs and 137 saddles, after pooling with another search in this cell", "hops": [{"hop": "the vacancy moves", "saddles_on_the_way": 8, "at_the_highest": "a rearrangement on the way", "film's_change": {"furthest_move": "O by 2.10 Å", "move_over_0.5_Å": "15 O, 2 Zn and 7 Ga", "bonds_broken": "11 Ga–O and 3 Zn–O", "bonds_made": "12 Ga–O and 2 Zn–O"}, "saddle": {"its_unstable_mode_moves_most": "O", "moving_O's_metals": "Ga at 1.81 Å (4 O), Ga at 1.85 Å (4 O)", "atoms_within_3.5_Å_of_the_moving_O_xyz": "O 0.00 0.00 0.00; Ga 1.00 -0.55 1.41; Ga -1.51 -0.94 -0.51; Ga 0.43 2.48 0.25; O -1.01 2.39 -0.95; O -2.13 0.13 -1.83; O 1.85 -2.03 0.71; O -0.23 -0.59 2.78; O 2.11 1.98 -0.22; O -2.37 -1.36 1.08; Ga -1.91 -0.07 2.25; Ga -0.70 1.27 -2.63; O 2.31 0.46 2.23; Ga 2.16 -2.19 -1.16; O -2.67 1.53 1.52; O -1.87 -2.50 -1.42", "imaginary_wavenumber_cm⁻¹": 68}, "end": {"metals_about_the_emptied_site": "Ga3"}, "end_over_the_start_eV": {"r²SCAN": -0.05, "HSE06": 0.06, "DD-PBE0": 0.11, "HISS": 0.21, "HSE06, relaxed": 0.06}, "barrier_eV": {"r²SCAN": 0.6, "HSE06": 0.69, "DD-PBE0": 0.73, "HISS": 0.81, "HSE06, relaxed": 0.69}, "barrier's_range_across_methods": {"eV": 0.2, "percent_of_their_mean": 29}, "zero-point_change_eV": -0.05, "other_saddles_that_slow_it": [{"over_r²SCAN's_highest_eV": {"r²SCAN": -0.02, "HSE06": 0.01, "DD-PBE0": 0.01, "HISS": 0.03}, "imaginary_wavenumber_cm⁻¹": 86, "zero-point_change_eV": -0.07, "prefactor_THz": {"100 °C": 330.0, "250 °C": 260.0, "400 °C": 240.0}}], "rates": {"100 °C": {"prefactor_THz": 140.0, "log10_of_the_rate_per_second": {"r²SCAN": 5.9, "HSE06": 4.7, "DD-PBE0": 4.1, "HISS": 2.9, "HSE06, relaxed": 4.7}, "range_in_decades": 3.0}, "250 °C": {"prefactor_THz": 130.0, "log10_of_the_rate_per_second": {"r²SCAN": 8.2, "HSE06": 7.3, "DD-PBE0": 6.9, "HISS": 6.0, "HSE06, relaxed": 7.3}, "range_in_decades": 2.2}, "400 °C": {"prefactor_THz": 120.0, "log10_of_the_rate_per_second": {"r²SCAN": 9.4, "HSE06": 8.7, "DD-PBE0": 8.4, "HISS": 7.8, "HSE06, relaxed": 8.7}, "range_in_decades": 1.7}}, "notes": ["Its rates count the other saddle given too, while the barrier and the prefactor beside them are those of r²SCAN's highest alone. A height over it is from single points at both saddles, as the search left them, with spin tested only at a narrow gap. Relaxed HSE06 takes HSE06's."]}, {"hop": "the vacancy moves", "saddles_on_the_way": 4, "film's_change": {"furthest_move": "O by 2.25 Å", "move_over_0.5_Å": "9 O, 6 Ga and 1 Zn", "bonds_broken": "7 Ga–O and 1 Zn–O", "bonds_made": "11 Ga–O and 1 Zn–O"}, "saddle": {"its_unstable_mode_moves_most": "O", "moving_O's_metals": "Ga at 1.83 Å (4 O), Zn at 1.93 Å (4 O)", "atoms_within_3.5_Å_of_the_moving_O_xyz": "O 0.00 0.00 0.00; Ga 0.23 -0.27 -1.80; Zn 1.46 -0.34 1.22; Ga -1.63 -2.04 0.10; O -2.61 -0.52 -0.62; Ga -0.33 2.47 1.37; O 2.01 0.02 -2.24; O 0.09 -2.22 -2.03; Ga -2.79 0.19 1.12; O -0.12 -2.93 0.75; O 2.43 -1.81 0.07; O 0.49 -1.10 2.78; O -1.99 1.73 1.60; Ga 1.10 -2.88 -0.61; O -0.97 0.23 -3.07; O -2.39 -1.56 1.69", "imaginary_wavenumber_cm⁻¹": 137}, "end": {"metals_about_the_emptied_site": "Ga2Zn"}, "end_over_the_start_eV": {"r²SCAN": 0.29, "HSE06": 0.41, "DD-PBE0": 0.39, "HISS": 0.53, "HSE06, relaxed": 0.41}, "barrier_eV": {"r²SCAN": 1.11, "HSE06": 1.21, "DD-PBE0": 1.25, "HISS": 1.38, "HSE06, relaxed": 1.21}, "barrier's_range_across_methods": {"eV": 0.28, "percent_of_their_mean": 22}, "zero-point_change_eV": -0.05, "rates": {"100 °C": {"prefactor_THz": 120.0, "log10_of_the_rate_per_second": {"r²SCAN": -0.8, "HSE06": -2.2, "DD-PBE0": -2.7, "HISS": -4.6, "HSE06, relaxed": -2.3}, "range_in_decades": 3.7}, "250 °C": {"prefactor_THz": 110.0, "log10_of_the_rate_per_second": {"r²SCAN": 3.4, "HSE06": 2.4, "DD-PBE0": 2.0, "HISS": 0.7, "HSE06, relaxed": 2.4}, "range_in_decades": 2.7}, "400 °C": {"prefactor_THz": 100.0, "log10_of_the_rate_per_second": {"r²SCAN": 5.7, "HSE06": 5.0, "DD-PBE0": 4.7, "HISS": 3.7, "HSE06, relaxed": 4.9}, "range_in_decades": 2.1}}}, {"hop": "the vacancy moves", "saddles_on_the_way": 5, "at_the_highest": "a rearrangement on the way", "film's_change": {"furthest_move": "O by 1.56 Å", "move_over_0.5_Å": "8 O, 5 Ga and 1 Zn", "bonds_broken": "7 Ga–O and 1 Zn–O", "bonds_made": "9 Ga–O and 1 Zn–O"}, "saddle": {"its_unstable_mode_moves_most": "O", "moving_O's_metals": "Ga at 1.76 Å (4 O), Ga at 1.80 Å (4 O)", "atoms_within_3.5_Å_of_the_moving_O_xyz": "O 0.00 0.00 0.00; Ga -0.54 1.31 1.05; Ga 0.58 -0.17 -1.69; O 2.31 -0.80 -1.46; O -0.59 -1.40 -2.45; O -1.88 2.24 0.06; O 0.77 2.38 1.78; Ga 1.56 -1.60 2.12; O -1.76 1.20 2.42; O -0.09 -2.34 2.27; O 2.05 -2.66 0.69; Ga -3.15 1.11 -0.93", "imaginary_wavenumber_cm⁻¹": 47}, "end": {"metals_about_the_emptied_site": "Ga3"}, "end_over_the_start_eV": {"r²SCAN": 0.74, "HSE06": 0.85, "DD-PBE0": 0.87, "HISS": 1.01, "HSE06, relaxed": 0.85}, "barrier_eV": {"r²SCAN": 1.13, "HSE06": 1.24, "DD-PBE0": 1.28, "HISS": 1.44}, "barrier's_range_across_methods": {"eV": 0.3, "percent_of_their_mean": 24}, "zero-point_change_eV": -0.05, "rates": {"100 °C": {"prefactor_THz": 66.0, "log10_of_the_rate_per_second": {"r²SCAN": -1.5, "HSE06": -3.0, "DD-PBE0": -3.5, "HISS": -5.6}, "range_in_decades": 4.1}, "250 °C": {"prefactor_THz": 58.0, "log10_of_the_rate_per_second": {"r²SCAN": 2.9, "HSE06": 1.8, "DD-PBE0": 1.4, "HISS": -0.1}, "range_in_decades": 2.9}, "400 °C": {"prefactor_THz": 55.0, "log10_of_the_rate_per_second": {"r²SCAN": 5.3, "HSE06": 4.4, "DD-PBE0": 4.2, "HISS": 3.0}, "range_in_decades": 2.3}}, "notes": ["At the saddle, a run in relaxed HSE06 failed."]}]}, {"charge": "0", "start": {"vacant_O_site_in_the_perfect_film": {"its_metals_(and_how_many_O_each_has)": "Ga at 1.81 Å (4 O), Ga at 1.87 Å (5 O), Ga at 1.96 Å (5 O)", "Bader_charge_e": -1.33, "electron's_potential_energy_over_the_mean_at_O_eV": -0.01}, "trapped_electrons": {"of_the_highest_filled_level": "Ga with 3 O has 25% (and gains 0.76 e), Ga with 4 O has 16% (and gains 0.45 e)", "closest_of_those_metals": "Ga–Ga at 2.53 Å, against 3.23 in the perfect film"}}, "search": "13 relaxations at neighbouring places, 10 NEBs and 12 saddles", "ionising": "It can give electrons to the conduction band. In r²SCAN the lowest such way found has its top 1.58 eV over the start. That is only an upper bound, and has no rate, since the band lies well over its true edge at this k-point. That way is lower than any hop that was found at this charge, so in r²SCAN it would probably ionise first.", "hops": [{"hop": "the vacancy moves", "saddles_on_the_way": 1, "film's_change": {"furthest_move": "O by 2.23 Å", "move_over_0.5_Å": "3 O and 1 Zn", "bonds_broken": "3 Ga–O and 2 Zn–O", "bonds_made": "2 Ga–O and 2 Zn–O"}, "saddle": {"its_unstable_mode_moves_most": "O", "moving_O's_metals": "Ga at 1.87 Å (4 O), Ga at 1.88 Å (4 O), Ga at 2.16 Å (4 O)", "atoms_within_3.5_Å_of_the_moving_O_xyz": "O 0.00 0.00 0.00; Ga -1.14 0.00 -1.48; Ga -0.07 -1.00 1.60; Ga 1.88 0.49 -0.94; O -2.52 0.85 -0.57; Ga -2.02 1.48 1.15; O 0.72 -2.57 0.92; O 1.47 2.26 -1.08; O 1.01 -0.08 2.78; O -0.31 0.72 -2.99; Ga 1.46 -2.63 -0.81; O -0.64 2.45 1.94; O 3.16 0.40 0.40; Zn 0.59 3.21 0.37; O -2.02 -1.45 -2.17; O -1.42 -2.10 2.35", "imaginary_wavenumber_cm⁻¹": 244}, "end": {"trapped_electrons": {"of_the_highest_filled_level": "Ga with 3 O has 18% (and gains 0.58 e), Ga with 3 O has 18% (and gains 0.67 e)", "closest_of_those_metals": "Ga–Ga at 2.50 Å, against 3.19 in the perfect film"}, "metals_about_the_emptied_site": "Ga3"}, "end_over_the_start_eV": {"r²SCAN": 0.82, "HSE06": 0.79, "DD-PBE0": 0.79, "HISS": 0.82, "HSE06, relaxed": 0.79}, "barrier_eV": {"r²SCAN": 2.13, "HSE06": 2.35, "DD-PBE0": 2.57, "HISS": 2.85, "HSE06, relaxed": 2.35}, "barrier's_range_across_methods": {"eV": 0.72, "percent_of_their_mean": 29}, "zero-point_change_eV": -0.06, "rates": {"100 °C": {"prefactor_THz": 300.0, "log10_of_the_rate_per_second": {"DD-PBE0": -20.2, "HISS": -24.0, "HSE06, relaxed": -17.2}, "range_in_decades": 6.7}, "250 °C": {"prefactor_THz": 250.0, "log10_of_the_rate_per_second": {"DD-PBE0": -10.4, "HISS": -13.0, "HSE06, relaxed": -8.2}, "range_in_decades": 4.8}, "400 °C": {"prefactor_THz": 240.0, "log10_of_the_rate_per_second": {"DD-PBE0": -4.9, "HISS": -6.9, "HSE06, relaxed": -3.2}, "range_in_decades": 3.7}}, "notes": ["At the saddle, in r²SCAN and HSE06, the highest filled level lies over the conduction edge or within 0.3 eV of it, so in a larger cell the band may take its electrons."]}]}], "note_on_the_runs": "A run of rough relaxations has up to four, with the time of all and the steps of the longest.", "run_times": ["rough r²SCAN relaxations of a search, in our DFT code, 14 runs (173 atoms): 69 to 1,327 s each on 4 vCPUs (AMD EPYC, Intel Xeon).", "rough r²SCAN bands, with their saddles and descents, in our DFT code, 61 runs (173 atoms): 374 to 3,703 s each on 4 vCPUs (AMD EPYC, Intel Xeon).", "rough r²SCAN bands, with their saddles and descents, in our DFT code, 63 runs (173 atoms): 133 to 1,751 s each on 8 vCPUs (AMD EPYC, AMD EPYC 9755, Intel Xeon).", "a rough r²SCAN saddle and its descents, in our DFT code, 5 runs (173 atoms): 224 to 493 s each on 4 vCPUs (AMD EPYC, AMD EPYC 9755).", "r²SCAN saddle search and single point, in our DFT code (173 atoms): 307 s on 8 vCPUs (AMD EPYC 9755).", "single points in HSE06, DD-PBE0, HISS, with the search for lower states, in our DFT code, 8 runs (173 atoms): 36 to 109 s each on one H100.", "HSE06 saddle search and single point, in our DFT code, 3 runs (173 atoms): 26 to 39 s each on one H100.", "r²SCAN relaxation and single point, in our DFT code (173 atoms): 265 s on 8 vCPUs (AMD EPYC 9755).", "HSE06 relaxation and single point, in our DFT code, 4 runs (173 atoms): 21 to 25 s each on one H100.", "the whole cell's rough r²SCAN force constants, by finite differences, in our DFT code, 11 runs (173 atoms): 163 to 222 s each on one H100.", "r²SCAN saddle search and single point, in our DFT code, 4 runs (173 atoms): 13 to 17 s each on one H100.", "r²SCAN relaxation and single point, in our DFT code, 3 runs (173 atoms): 12 to 16 s each on one H100.", "single points in r²SCAN, HSE06, DD-PBE0, HISS, with the search for lower states, in our DFT code, 6 runs (173 atoms): 38 to 57 s each on one H100."]}